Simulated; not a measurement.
{"series": "O replaced by 2 F, on bare rutile SnO₂(110)", "what_changes": "the coverage", "about": "These values are gathered from the members' own records, and the series may have further members that aren't given here. A pair of members is compared in the methods that have both. The methods disagree on it if two put it in opposite orders, each by more than any stated margin, and it's otherwise too close to tell if one is within that margin. Signs are counted likewise. A percentage is null where the mean size is within the margin. Agreement between methods doesn't show that they're right.", "quantities": [{"quantity": "the mean energy of O(surface) + 2 HF(g) → 2 F(surface) + H₂O(g), in eV", "methods_and_checks": ["r²SCAN+rVV10, on the lowest structures that a search on learned potentials and DFT's relaxations found. A mean or a change counts from the starting surface. RPBE, rev-vdW-DF2 and HSE06 are single points on the r²SCAN+rVV10 structures and lattice, and of those only rev-vdW-DF2 has dispersion. The cell keeps the untreated lattice, so a modified layer can be strained. Energies have no zero-point, thermal or spin–orbit terms, and none is a barrier. These values haven't been checked against measurements."], "members": [{"member": "0.8 per nm², or 1/6 for each (1×1) cell of the unreconstructed face", "note": "The added atoms lie on the surface, and break none of its back bonds.", "r²SCAN+rVV10": -2.18, "RPBE": -1.51, "rev-vdW-DF2": -1.79, "HSE06": -1.9}, {"member": "1.6 per nm², or 1/3 for each (1×1) cell of the unreconstructed face", "note": "The added atoms lie on the surface, and break none of its back bonds.", "r²SCAN+rVV10": -2.24, "RPBE": -1.55, "rev-vdW-DF2": -1.84, "HSE06": -1.97}, {"member": "2.3 per nm², or 1/2 for each (1×1) cell of the unreconstructed face", "note": "The added atoms lie on the surface, and break none of its back bonds.", "r²SCAN+rVV10": -2.15, "RPBE": -1.47, "rev-vdW-DF2": -1.75, "HSE06": -1.87}, {"member": "3.1 per nm², or 2/3 for each (1×1) cell of the unreconstructed face", "note": "The added atoms lie on the surface, and break none of its back bonds.", "r²SCAN+rVV10": -2.03, "RPBE": -1.35, "rev-vdW-DF2": -1.64, "HSE06": -1.74}, {"member": "4.7 per nm², or 1 for each (1×1) cell of the unreconstructed face", "note": "The added atoms lie on the surface, and break none of its back bonds.", "r²SCAN+rVV10": -1.85, "RPBE": -1.17, "rev-vdW-DF2": -1.47, "HSE06": -1.54}, {"member": "7.0 per nm², or 3/2 for each (1×1) cell of the unreconstructed face", "note": "Back bonds broken in the cell, besides those of the atoms that were exchanged: 1. Added atoms that lie beneath a neighbour: 4. Atoms other than H, N, O, S and halogens that lie over 1.2 Å from the starting places that they best match: 1 Sn (up to 4.7 Å; 1 lifted by over 1.5 Å, and at most 3.0).", "r²SCAN+rVV10": -1.35, "RPBE": -0.9, "rev-vdW-DF2": -1.07, "HSE06": -1.12}], "agreement": {"margin": 0.03, "all methods": {"on_each_member's_sign": {"agree": 6, "disagree": 0}, "on_each_pair's_order": {"agree": 14, "disagree": 0, "too_close_to_tell": 1}}, "RPBE against r²SCAN+rVV10": {"on_each_member's_sign": {"agree": 6, "disagree": 0}, "on_each_pair's_order": {"agree": 14, "disagree": 0, "too_close_to_tell": 1}, "mean_difference": 0.642, "mean_absolute_difference_as_percent_of_the_mean_size": 32.6, "mean_absolute_difference_in_changes_between_members_as_percent_of_their_mean_size": 22.1}, "rev-vdW-DF2 against r²SCAN+rVV10": {"on_each_member's_sign": {"agree": 6, "disagree": 0}, "on_each_pair's_order": {"agree": 14, "disagree": 0, "too_close_to_tell": 1}, "mean_difference": 0.373, "mean_absolute_difference_as_percent_of_the_mean_size": 19.0, "mean_absolute_difference_in_changes_between_members_as_percent_of_their_mean_size": 11.9}, "HSE06 against r²SCAN+rVV10": {"on_each_member's_sign": {"agree": 6, "disagree": 0}, "on_each_pair's_order": {"agree": 14, "disagree": 0, "too_close_to_tell": 1}, "mean_difference": 0.277, "mean_absolute_difference_as_percent_of_the_mean_size": 14.1, "mean_absolute_difference_in_changes_between_members_as_percent_of_their_mean_size": 8.3}}}, {"quantity": "the rise of the vacuum level over the slab's inside, in eV", "methods_and_checks": [{"for": ["0.8 per nm², or 1/6 for each (1×1) cell of the unreconstructed face", "1.6 per nm², or 1/3 for each (1×1) cell of the unreconstructed face", "2.3 per nm², or 1/2 for each (1×1) cell of the unreconstructed face", "3.1 per nm², or 2/3 for each (1×1) cell of the unreconstructed face", "4.7 per nm², or 1 for each (1×1) cell of the unreconstructed face"], "about": "r²SCAN+rVV10, on the lowest structures that a search on learned potentials and DFT's relaxations found. A mean or a change counts from the starting surface. RPBE, rev-vdW-DF2 and HSE06 are single points on the r²SCAN+rVV10 structures and lattice, and of those only rev-vdW-DF2 has dispersion. The cell keeps the untreated lattice, so a modified layer can be strained. Energies have no zero-point, thermal or spin–orbit terms, and none is a barrier. These values haven't been checked against measurements."}, {"for": ["7.0 per nm², or 3/2 for each (1×1) cell of the unreconstructed face"], "about": "r²SCAN+rVV10, on the lowest structures that a search on learned potentials and DFT's relaxations found. A mean or a change counts from the starting surface. RPBE, rev-vdW-DF2 and HSE06 are single points on the r²SCAN+rVV10 structures and lattice, and of those only rev-vdW-DF2 has dispersion. The cell keeps the untreated lattice, so a modified layer can be strained. Energies have no zero-point, thermal or spin–orbit terms, and none is a barrier. These values haven't been checked against measurements. A rebuilt layer's shift of levels depends on the structure that its search ended in, which all the methods share. In 76 such layers a second search moved it by a mean 22% (0.24 eV) in r²SCAN+rVV10, and by up to 2 eV, with a change of sign. It moved 78 plain overlayers' shifts by a mean 4%, and seven of those by 0.05 to 0.5 eV."}], "members": [{"member": "0.8 per nm², or 1/6 for each (1×1) cell of the unreconstructed face", "r²SCAN+rVV10": 0.29, "RPBE": 0.3, "rev-vdW-DF2": 0.3, "HSE06": 0.3}, {"member": "1.6 per nm², or 1/3 for each (1×1) cell of the unreconstructed face", "r²SCAN+rVV10": 0.58, "RPBE": 0.61, "rev-vdW-DF2": 0.6, "HSE06": 0.6}, {"member": "2.3 per nm², or 1/2 for each (1×1) cell of the unreconstructed face", "r²SCAN+rVV10": 0.83, "RPBE": 0.86, "rev-vdW-DF2": 0.85, "HSE06": 0.85}, {"member": "3.1 per nm², or 2/3 for each (1×1) cell of the unreconstructed face", "r²SCAN+rVV10": 1.12, "RPBE": 1.16, "rev-vdW-DF2": 1.13, "HSE06": 1.15}, {"member": "4.7 per nm², or 1 for each (1×1) cell of the unreconstructed face", "r²SCAN+rVV10": 1.6, "RPBE": 1.65, "rev-vdW-DF2": 1.61, "HSE06": 1.67}, {"member": "7.0 per nm², or 3/2 for each (1×1) cell of the unreconstructed face", "r²SCAN+rVV10": 2.05, "RPBE": 2.08, "rev-vdW-DF2": 2.02, "HSE06": 2.12}], "agreement": {"margin": 0.03, "all methods": {"on_each_member's_sign": {"agree": 6, "disagree": 0}, "on_each_pair's_order": {"agree": 15, "disagree": 0}}, "RPBE against r²SCAN+rVV10": {"on_each_member's_sign": {"agree": 6, "disagree": 0}, "on_each_pair's_order": {"agree": 15, "disagree": 0}, "mean_difference": 0.0317, "mean_absolute_difference_as_percent_of_the_mean_size": 2.9, "mean_absolute_difference_in_changes_between_members_as_percent_of_their_mean_size": 1.9}, "rev-vdW-DF2 against r²SCAN+rVV10": {"on_each_member's_sign": {"agree": 6, "disagree": 0}, "on_each_pair's_order": {"agree": 15, "disagree": 0}, "mean_difference": 0.00667, "mean_absolute_difference_as_percent_of_the_mean_size": 1.5, "mean_absolute_difference_in_changes_between_members_as_percent_of_their_mean_size": 2.3}, "HSE06 against r²SCAN+rVV10": {"on_each_member's_sign": {"agree": 6, "disagree": 0}, "on_each_pair's_order": {"agree": 15, "disagree": 0}, "mean_difference": 0.0367, "mean_absolute_difference_as_percent_of_the_mean_size": 3.4, "mean_absolute_difference_in_changes_between_members_as_percent_of_their_mean_size": 3.8}}}, {"quantity": "the mean energy of O(surface) + 2 HF(g) → 2 F(surface) + H₂O(g), with the RPA, in eV", "methods_and_checks": ["r²SCAN+rVV10, as for the other mean energy. The RPA is exact exchange and the random-phase approximation's correlation on PBEsol's orbitals, in the DFT code, as single points without spin on the r²SCAN+rVV10 structures, and rSE adds renormalised single excitations. The slabs have one shifted k-point, or 2×2 where that needed a large correction, and 10 Å or more of vacuum, and the response a cutoff of 200 eV, with the DFT code's own corrections for the mesh and that cutoff. A 2×2 mesh moved three such energies by at most 2%, and six with large corrections by 1 to 22% (about 0.02 eV at most). 400 eV moved three on Si(100) by about 1%. These values haven't been checked against measurements."], "members": [{"member": "0.8 per nm², or 1/6 for each (1×1) cell of the unreconstructed face", "r²SCAN+rVV10": -2.18, "RPA": -1.86, "RPA+rSE": -1.94}, {"member": "1.6 per nm², or 1/3 for each (1×1) cell of the unreconstructed face", "r²SCAN+rVV10": -2.24, "RPA": -1.92, "RPA+rSE": -1.98}, {"member": "2.3 per nm², or 1/2 for each (1×1) cell of the unreconstructed face", "r²SCAN+rVV10": -2.15, "RPA": -1.82, "RPA+rSE": -1.91}, {"member": "3.1 per nm², or 2/3 for each (1×1) cell of the unreconstructed face", "r²SCAN+rVV10": -2.03, "RPA": -1.7, "RPA+rSE": -1.8}, {"member": "4.7 per nm², or 1 for each (1×1) cell of the unreconstructed face", "r²SCAN+rVV10": -1.85, "RPA": -1.5, "RPA+rSE": -1.65}, {"member": "7.0 per nm², or 3/2 for each (1×1) cell of the unreconstructed face", "r²SCAN+rVV10": -1.35, "RPA": -1.04, "RPA+rSE": -1.21}], "agreement": {"margin": 0.03, "all methods": {"on_each_member's_sign": {"agree": 6, "disagree": 0}, "on_each_pair's_order": {"agree": 14, "disagree": 0, "too_close_to_tell": 1}}, "RPA against r²SCAN+rVV10": {"on_each_member's_sign": {"agree": 6, "disagree": 0}, "on_each_pair's_order": {"agree": 14, "disagree": 0, "too_close_to_tell": 1}, "mean_difference": 0.327, "mean_absolute_difference_as_percent_of_the_mean_size": 16.6, "mean_absolute_difference_in_changes_between_members_as_percent_of_their_mean_size": 4.3}, "RPA+rSE against r²SCAN+rVV10": {"on_each_member's_sign": {"agree": 6, "disagree": 0}, "on_each_pair's_order": {"agree": 14, "disagree": 0, "too_close_to_tell": 1}, "mean_difference": 0.218, "mean_absolute_difference_as_percent_of_the_mean_size": 11.1, "mean_absolute_difference_in_changes_between_members_as_percent_of_their_mean_size": 13.1}}}, {"quantity": "the energy to take off SnF₄(g), in eV", "methods_and_checks": ["r²SCAN+rVV10. Each value is one local removal from the lowest structure that a search found, with ligands from within 5 Å. What stays behind was only relaxed, so a value is an upper bound, and can jump by several eV between members with the atom that was within reach and how well its hole heals. All the methods share those structures, so their agreement doesn't make such a jump a trend in etching. None has been checked against a measurement. RPBE, rev-vdW-DF2 and HSE06 are single points on the r²SCAN+rVV10 structures and lattice, and of those only rev-vdW-DF2 has dispersion. The cell keeps the untreated lattice, so a modified layer can be strained. Energies have no zero-point, thermal or spin–orbit terms, and none is a barrier."], "members": [{"member": "2.3 per nm², or 1/2 for each (1×1) cell of the unreconstructed face", "note": "Bonds cut: 5 Sn–O and 5 Sn–F. It had 1 of its 4 ligands, and took 3 from other atoms.", "r²SCAN+rVV10": 7.01, "RPBE": 3.69, "rev-vdW-DF2": 5.64, "HSE06": 5.67}, {"member": "3.1 per nm², or 2/3 for each (1×1) cell of the unreconstructed face", "note": "Bonds cut: 5 Sn–O and 5 Sn–F. It had 1 of its 4 ligands, and took 3 from other atoms.", "r²SCAN+rVV10": 6.71, "RPBE": 3.3, "rev-vdW-DF2": 5.32, "HSE06": 5.34}, {"member": "4.7 per nm², or 1 for each (1×1) cell of the unreconstructed face", "note": "Bonds cut: 4 Sn–O and 4 Sn–F. It had 2 of its 4 ligands, and took 2 from other atoms.", "r²SCAN+rVV10": 7.23, "RPBE": 3.71, "rev-vdW-DF2": 5.76, "HSE06": 5.83}, {"member": "7.0 per nm², or 3/2 for each (1×1) cell of the unreconstructed face", "note": "Bonds cut: 3 Sn–F. It had 4 of its 4 ligands already.", "r²SCAN+rVV10": 2.36, "RPBE": 0.75, "rev-vdW-DF2": 1.74, "HSE06": 1.56}], "agreement": {"margin": 0.03, "all methods": {"on_each_member's_sign": {"agree": 4, "disagree": 0}, "on_each_pair's_order": {"agree": 5, "disagree": 0, "too_close_to_tell": 1}}, "RPBE against r²SCAN+rVV10": {"on_each_member's_sign": {"agree": 4, "disagree": 0}, "on_each_pair's_order": {"agree": 5, "disagree": 0, "too_close_to_tell": 1}, "mean_difference": -2.96, "mean_absolute_difference_as_percent_of_the_mean_size": 50.9, "mean_absolute_difference_in_changes_between_members_as_percent_of_their_mean_size": 39.0}, "rev-vdW-DF2 against r²SCAN+rVV10": {"on_each_member's_sign": {"agree": 4, "disagree": 0}, "on_each_pair's_order": {"agree": 6, "disagree": 0}, "mean_difference": -1.21, "mean_absolute_difference_as_percent_of_the_mean_size": 20.8, "mean_absolute_difference_in_changes_between_members_as_percent_of_their_mean_size": 17.2}, "HSE06 against r²SCAN+rVV10": {"on_each_member's_sign": {"agree": 4, "disagree": 0}, "on_each_pair's_order": {"agree": 6, "disagree": 0}, "mean_difference": -1.23, "mean_absolute_difference_as_percent_of_the_mean_size": 21.1, "mean_absolute_difference_in_changes_between_members_as_percent_of_their_mean_size": 12.3}}}]}